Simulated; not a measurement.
{"subject": "Diffusion of the Mo interstitial along the (112)[1-10] symmetric tilt boundary of MoSi2 (C11b)", "series": ["Interstitials diffusing along the (112)[1-10] symmetric tilt boundary of MoSi2 (C11b), in which the moving element changes", "Diffusion of the Mo interstitial along grain boundaries of MoSi2 (C11b), in which the boundary changes"], "method": "Plane-wave PAW r²SCAN, at a cutoff of 450 eV, with no spin–orbit coupling, zero-point energy, tunnelling or entropy. The periodic cell has 168 sites and one defect, 9.1 Å from its images. Its size is fixed, as are the atoms at its second boundary, 14.1 Å away. The perfect crystal's cell has 81 sites, and meshes that are about as dense. The perfect crystal's lowest form was also relaxed in r²SCAN in a cell of 432 sites. That changes its lowest energy by -0.38 eV in r²SCAN, -0.35 eV in PBEsol and -0.33 eV in RPBE, and the segregation energies count from there. The perfect crystal's barriers are still the smaller cell's. A learned potential proposed the defect's forms and the hops between them, some of several atoms at once, within about 4.5 Å of the boundary. An optimiser of ours then relaxed on r²SCAN's forces the forms that might be lowest, and the forms and saddles of the lowest routes, aiming at 0.03 eV/Å, on 5 k-points and with a Gaussian smearing of 0.25 eV. Those runs had no spin. Hops in which atoms pass from site to site in a ring round the cell, or that take an antisite about half its width from the rest of the defect, were left out. Each relaxed hop was traced from end to end, in steps that move no atom by more than about 1 Å, so a short one may have no points but its ends and its top. No frequencies were calculated. Each energy is a single point on 24 k-points, with a search for lower electronic states, extrapolated from a smearing of 0.15 eV. There the program solves a few k-points and interpolates to the rest, and the search's trials take a coarser mesh. The other methods are such single points on r²SCAN's deciding structures, on 24 k-points, scaled to their own volume of MoSi2: PBEsol (300 eV, lengths × 0.9978) and RPBE (300 eV, lengths × 1.0101). Lengths, charges and moments are r²SCAN's. A route is a chain of hops that carries the defect on without end, at least partly along the named direction, and its migration barrier is its highest point over that defect's lowest form. Forms with Mo on the other element's site, beside an extra atom of that, were sought too, and a barrier counts from one if it's lowest. Hops to them weren't sought systematically, though any that turned up count, and that atom wasn't followed away. The clean boundary has the crystal's composition, and a strongly bound defect may mean that a real one doesn't. Each migration barrier counts from the lowest state in its own cell, so where the boundary binds the mover it can have a higher one than the crystal and still carry more.", "known_errors": "In random cases without a gap, a second search, twice as hard and on another potential, changed the easiest direction's value by 0.03 eV on average (2% of the mean value), and by over 0.1 eV in 4 of 32, and the other direction's by 0.02 eV on average (1% of the mean value), and by over 0.1 eV in 3 of 32. In tests, mostly of metals' grain boundaries, a new search in a cell of about twice the area changed the easiest direction's value by 0.15 eV on average (8% of the mean value), and by over 0.1 eV in 7 of 12, and the other direction's by 0.13 eV on average (6% of the mean value), and by over 0.1 eV in 3 of 11. One ordered boundary or interface at 0 K isn't a real one, which is more disordered and has many routes. In MoSi2 and WSi2 a defect's energy can converge slowly with the cell's size. So a weak binding's sign may differ at a lower coverage. ", "lab_check": "Too few measurements could be compared to pass or fail our migration barriers in conducting compounds. The mean error of r²SCAN was 1.56 eV for 3 loosely measured activation energies of guests in films of TiN (205% of their size, with all of ours too high). Such measurements disagree widely, and a film may have open gaps between its grains.", "clean_boundary": {"method": "r²SCAN", "crystal": "C11b", "disorientation_deg": 60.05, "energy_J_m2": 1.623, "excess_volume_A": 0.39, "work_of_separation_J_m2": 3.45, "roomiest_hole_radius_A": 2.3, "roomiest_hole_radius_in_the_bulk_A": 1.73, "repeat_in_coincidence_cells": 1, "found_by": "A search of 1,605 trials on interatomic potentials, ranked by the learned PET-MAD, varied the grains' slide, the boundary's number of atoms and its repeat, at the crystal's composition. r²SCAN relaxed the lowest candidates, and this is the lowest of those that ended soundly, or the simplest that ties with it."}, "doubts": ["Some of these results are doubtful; see the notes after them."], "in_the_perfect_crystal": [{"defect": "the Mo interstitial", "searched": {"PET-MAD": {"starts": 139, "forms": 4, "paths": 964}, "r²SCAN": {"forms": 5, "paths": 8, "further_tops_looked_at": 7}}, "forms": [{"form": "A", "atoms_between_sites": ["Mo", "Si"], "Mo_atom_farthest_off_a_site": {"neighbours_A": {"Si": [2.34, 2.35, 2.35, 2.38, 2.76], "Mo": [2.48, 2.48, 2.82]}, "next_atom_beyond_those_A": 3.3, "Voronoi_volume_A3": 13.0, "from_the_nearest_Mo_site_A": 2.22}, "host_atoms_well_off_their_sites": 2, "over_the_lowest_form_eV": {"r²SCAN": 0.0}}, {"form": "B", "antisites": ["Mo on Si"], "atoms_between_sites": ["Si", "Si"], "Mo_atom_farthest_off_a_site": {"neighbours_A": {"Si": [2.49, 2.56, 2.76, 2.76, 2.89, 2.89, 2.98], "Mo": [2.59, 2.6, 2.77, 2.77, 2.97]}, "next_atom_beyond_those_A": 3.25, "Voronoi_volume_A3": 14.7, "from_the_nearest_Mo_site_A": 2.32}, "host_atoms_well_off_their_sites": 2, "over_the_lowest_form_eV": {"r²SCAN": 0.96}}, {"form": "C", "antisites": ["Mo on Si"], "atoms_between_sites": ["Si"], "Mo_atom_farthest_off_a_site": {"neighbours_A": {"Mo": [2.57, 2.75, 2.75, 2.76, 2.76], "Si": [2.57, 2.58, 2.62, 2.63, 2.63, 2.63, 2.7, 3.21, 3.22]}, "next_atom_beyond_those_A": 4.05, "Voronoi_volume_A3": 13.3, "from_the_nearest_Mo_site_A": 2.49, "moment_muB": 0.65}, "host_atoms_well_off_their_sites": 2, "over_the_lowest_form_eV": {"r²SCAN": 0.97}}, {"form": "D", "atoms_between_sites": ["Mo", "Si", "Si"], "Mo_atom_farthest_off_a_site": {"neighbours_A": {"Si": [2.11, 2.11, 2.63, 2.63, 2.63, 2.63], "Mo": [2.49, 2.49]}, "next_atom_beyond_those_A": 3.17, "Voronoi_volume_A3": 12.2, "from_the_nearest_Mo_site_A": 2.26, "Bader_charge_e": -0.87}, "host_atoms_well_off_their_sites": 1, "over_the_lowest_form_eV": {"r²SCAN": 1.38}}], "main_hops": [{"hop": 1, "between_forms": ["A", "A"], "atoms_that_move_A": [["Si", 1.44], ["Si", 1.44], ["Mo", 1.35]], "Si_at_the_top": {"neighbours_A": {"Mo": [2.27, 2.42, 2.42, 2.51], "Si": [2.35, 2.35, 2.54, 2.74]}, "next_atom_beyond_those_A": 3.19, "Voronoi_volume_A3": 12.5, "Bader_charge_e": 0.15}, "top_over_its_two_ends_eV": {"r²SCAN": [0.81, 0.81]}, "top_over_the_lowest_form_eV": {"r²SCAN": 0.81}}, {"hop": 2, "between_forms": ["A", "A"], "atoms_that_move_A": [["Si", 1.93], ["Mo", 1.31]], "Si_at_the_top": {"neighbours_A": {"Mo": [2.12, 2.17], "Si": [2.25]}, "next_atom_beyond_those_A": 2.55, "Voronoi_volume_A3": 11.7, "Bader_charge_e": 0.57}, "top_over_its_two_ends_eV": {"r²SCAN": [1.38, 1.38]}, "top_over_the_lowest_form_eV": {"r²SCAN": 1.38}}], "lowest_route_in_any_direction": {"hops_in_a_repeat": 3, "repeat_A": 3.2, "highest_hop": 2, "migration_barrier_eV": {"r²SCAN": 1.38, "PBEsol": 1.23, "RPBE": 1.26}}}], "at_the_boundary": [{"defect": "the Mo interstitial", "searched": {"PET-MAD": {"starts": 186, "forms": 46, "paths": 1840}, "r²SCAN": {"forms": 28, "paths": 28, "further_tops_looked_at": 78}}, "forms": [{"form": "A", "atoms_between_sites": ["Mo", "Si", "Si"], "Mo_atom_farthest_off_a_site": {"height_A": 0.0, "neighbours_A": {"Si": [2.4, 2.6, 2.6, 2.6, 2.6], "Mo": [2.64, 2.65]}, "next_atom_beyond_those_A": 3.1, "Voronoi_volume_A3": 15.8, "from_the_nearest_Mo_site_A": 2.58, "Bader_charge_e": 0.33}, "host_atoms_well_off_their_sites": 3, "over_the_lowest_form_eV": {"r²SCAN": 0.0}}, {"form": "B", "atoms_between_sites": ["Mo", "Si", "Si", "Si", "Si"], "Mo_atom_farthest_off_a_site": {"height_A": 0.0, "neighbours_A": {"Si": [2.43, 2.62, 2.62, 2.62, 2.62, 2.78], "Mo": [2.63, 2.63]}, "next_atom_beyond_those_A": 3.12, "Voronoi_volume_A3": 15.2, "from_the_nearest_Mo_site_A": 2.59, "Bader_charge_e": 0.36}, "host_atoms_well_off_their_sites": 5, "over_the_lowest_form_eV": {"r²SCAN": 0.42}}, {"form": "C", "atoms_between_sites": ["Mo", "Si", "Si", "Si"], "Mo_atom_farthest_off_a_site": {"height_A": 1.24, "neighbours_A": {"Si": [2.43, 2.48, 2.5, 2.63, 2.71, 2.78], "Mo": [2.53, 2.63]}, "next_atom_beyond_those_A": 3.08, "Voronoi_volume_A3": 14.8, "from_the_nearest_Mo_site_A": 2.17, "Bader_charge_e": 0.25}, "host_atoms_well_off_their_sites": 4, "over_the_lowest_form_eV": {"r²SCAN": 0.62}}, {"form": "D", "atoms_between_sites": ["Mo"], "Mo_atom_farthest_off_a_site": {"height_A": 0.0, "neighbours_A": {"Si": [2.38, 2.38, 2.5, 2.5, 2.86, 2.86], "Mo": [2.43, 2.6, 2.6]}, "next_atom_beyond_those_A": 3.28, "Voronoi_volume_A3": 13.5, "from_the_nearest_Mo_site_A": 2.1, "Bader_charge_e": -0.02}, "host_atoms_well_off_their_sites": 1, "over_the_lowest_form_eV": {"r²SCAN": 0.74}}, {"form": "E", "atoms_between_sites": ["Mo", "Si", "Si", "Si"], "Mo_atom_farthest_off_a_site": {"height_A": 1.24, "neighbours_A": {"Si": [2.46, 2.49, 2.51, 2.72, 2.72, 2.92], "Mo": [2.54, 2.64, 3.09]}, "next_atom_beyond_those_A": 3.21, "Voronoi_volume_A3": 15.3, "from_the_nearest_Mo_site_A": 2.19, "Bader_charge_e": 0.31}, "host_atoms_well_off_their_sites": 4, "over_the_lowest_form_eV": {"r²SCAN": 0.77}}, {"form": "F", "atoms_between_sites": ["Mo", "Si", "Si"], "Mo_atom_farthest_off_a_site": {"height_A": 0.25, "neighbours_A": {"Si": [2.4, 2.49, 2.54, 2.67, 2.71, 2.95], "Mo": [2.59, 2.82, 3.04]}, "next_atom_beyond_those_A": 3.16, "Voronoi_volume_A3": 15.8, "from_the_nearest_Mo_site_A": 2.43, "Bader_charge_e": 0.27}, "host_atoms_well_off_their_sites": 3, "over_the_lowest_form_eV": {"r²SCAN": 0.94}}, {"form": "G", "atoms_between_sites": ["Mo", "Si"], "Mo_atom_farthest_off_a_site": {"height_A": 1.33, "neighbours_A": {"Si": [2.38, 2.45, 2.46, 2.47, 2.54], "Mo": [2.54, 2.57, 2.84]}, "next_atom_beyond_those_A": 3.2, "Voronoi_volume_A3": 14.1, "from_the_nearest_Mo_site_A": 2.27, "Bader_charge_e": 0.01}, "host_atoms_well_off_their_sites": 2, "over_the_lowest_form_eV": {"r²SCAN": 0.96}}, {"form": "H", "antisites": ["Mo on Si"], "atoms_between_sites": ["Si"], "Mo_atom_farthest_off_a_site": {"height_A": 1.42, "neighbours_A": {"Si": [2.37, 2.38, 2.45, 2.52, 2.52, 2.86], "Mo": [2.5, 2.75]}, "next_atom_beyond_those_A": 2.98, "Voronoi_volume_A3": 13.7, "from_the_nearest_Mo_site_A": 2.36, "Bader_charge_e": 0.01}, "host_atoms_well_off_their_sites": 2, "over_the_lowest_form_eV": {"r²SCAN": 0.96}}, {"form": "I", "atoms_between_sites": ["Mo", "Si", "Si"], "Mo_atom_farthest_off_a_site": {"height_A": 0.0, "neighbours_A": {"Mo": [2.39, 2.61, 2.61], "Si": [2.44, 2.44, 2.5, 2.5, 2.87, 2.87]}, "next_atom_beyond_those_A": 3.25, "Voronoi_volume_A3": 13.7, "from_the_nearest_Mo_site_A": 2.06, "Bader_charge_e": 0.02}, "host_atoms_well_off_their_sites": 3, "over_the_lowest_form_eV": {"r²SCAN": 1.1}}, {"form": "J", "antisites": ["Mo on Si"], "atoms_between_sites": ["Si"], "Mo_atom_farthest_off_a_site": {"height_A": 1.58, "neighbours_A": {"Si": [2.28, 2.45, 2.53, 2.65, 2.66, 2.72, 2.73], "Mo": [2.5, 2.6]}, "next_atom_beyond_those_A": 3.08, "Voronoi_volume_A3": 13.4, "from_the_nearest_Mo_site_A": 2.31, "Bader_charge_e": -0.01}, "host_atoms_well_off_their_sites": 2, "over_the_lowest_form_eV": {"r²SCAN": 1.25}}, {"form": "K", "atoms_between_sites": ["Mo", "Si"], "Mo_atom_farthest_off_a_site": {"height_A": 0.05, "neighbours_A": {"Si": [2.35, 2.36, 2.44, 2.46, 2.61], "Mo": [2.44, 2.52, 2.66]}, "next_atom_beyond_those_A": 3.21, "Voronoi_volume_A3": 13.3, "from_the_nearest_Mo_site_A": 2.18, "Bader_charge_e": -0.21}, "host_atoms_well_off_their_sites": 2, "over_the_lowest_form_eV": {"r²SCAN": 1.82}}], "main_hops": [{"hop": 1, "between_forms": ["D", "D"], "atoms_that_move_A": [["Mo", 1.67]], "Mo_at_the_top": {"height_A": 0.0, "neighbours_A": {"Mo": [2.44, 2.44, 2.76, 2.76], "Si": [2.44, 2.44, 2.73, 2.73, 2.8, 2.8, 2.8, 2.8]}, "next_atom_beyond_those_A": 3.84, "Voronoi_volume_A3": 13.1, "Bader_charge_e": 0.23}, "top_over_its_two_ends_eV": {"r²SCAN": [0.78, 0.78]}, "top_over_the_lowest_form_eV": {"r²SCAN": 1.53}}, {"hop": 2, "between_forms": ["H", "F"], "atoms_that_move_A": [["Mo", 1.47], ["Si", 1.03]], "Mo_at_the_top": {"height_A": 0.63, "neighbours_A": {"Si": [2.33, 2.38, 2.49, 2.68, 2.85, 2.92], "Mo": [2.56, 2.69]}, "next_atom_beyond_those_A": 3.1, "Voronoi_volume_A3": 15.3, "Bader_charge_e": 0.09}, "top_over_its_two_ends_eV": {"r²SCAN": [0.8, 0.82]}, "top_over_the_lowest_form_eV": {"r²SCAN": 1.76}}, {"hop": 3, "between_forms": ["J", "H"], "atoms_that_move_A": [["Si", 2.22], ["Si", 2.16]], "Si_at_the_top": {"height_A": 0.1, "neighbours_A": {"Mo": [2.29, 2.4, 2.47, 2.83], "Si": [2.63, 2.68, 2.72, 2.77]}, "next_atom_beyond_those_A": 2.93, "Voronoi_volume_A3": 14.3, "Bader_charge_e": 0.07}, "top_over_its_two_ends_eV": {"r²SCAN": [0.8, 1.09]}, "top_over_the_lowest_form_eV": {"r²SCAN": 2.05}}, {"hop": 4, "between_forms": ["K", "D"], "atoms_that_move_A": [["Si", 2.17]], "Si_at_the_top": {"height_A": 0.49, "neighbours_A": {"Si": [2.21, 2.3, 2.68], "Mo": [2.39, 2.6]}, "next_atom_beyond_those_A": 2.88, "Voronoi_volume_A3": 15.8, "Bader_charge_e": -0.42}, "top_over_its_two_ends_eV": {"r²SCAN": [0.44, 1.52]}, "top_over_the_lowest_form_eV": {"r²SCAN": 2.26}}, {"hop": 5, "between_forms": ["D", "D"], "atoms_that_move_A": [["Mo", 1.92], ["Mo", 1.92]], "Mo_at_the_top": {"height_A": 0.0, "neighbours_A": {"Mo": [2.28], "Si": [2.35, 2.35]}, "next_atom_beyond_those_A": 2.67, "Voronoi_volume_A3": 14.4, "Bader_charge_e": 0.16}, "top_over_its_two_ends_eV": {"r²SCAN": [1.56, 1.56]}, "top_over_the_lowest_form_eV": {"r²SCAN": 2.31}}, {"hop": 6, "between_forms": ["G", "K"], "atoms_that_move_A": [["Mo", 3.25]], "Mo_at_the_top": {"height_A": 0.02, "neighbours_A": {"Mo": [2.39, 2.47, 2.56], "Si": [2.5, 2.59, 2.6, 2.85, 2.86, 2.98]}, "next_atom_beyond_those_A": 3.2, "Voronoi_volume_A3": 14.9, "Bader_charge_e": 0.34}, "top_over_its_two_ends_eV": {"r²SCAN": [1.7, 0.84]}, "top_over_the_lowest_form_eV": {"r²SCAN": 2.66}}], "lowest_route_along_[1-10]": {"hops_in_a_repeat": 2, "repeat_A": {"[1-10]": 4.53, "[11-1]": 0.0}, "highest_hop": 5, "migration_barrier_eV": {"r²SCAN": 2.31, "PBEsol": 2.41, "RPBE": 2.2}}, "lowest_route_along_[11-1]": {"hops_in_a_repeat": 6, "repeat_A": {"[1-10]": 0.0, "[11-1]": 4.52}, "highest_hop": 6, "migration_barrier_eV": {"r²SCAN": 2.66, "PBEsol": 2.81, "RPBE": 2.59}}}], "result": {"in the perfect crystal": {"migration_barrier_eV": {"r²SCAN": 1.38, "PBEsol": 1.23, "RPBE": 1.26}}, "along [1-10]": {"migration_barrier_eV": {"r²SCAN": 2.31, "PBEsol": 2.41, "RPBE": 2.2}}, "along [11-1]": {"migration_barrier_eV": {"r²SCAN": 2.66, "PBEsol": 2.81, "RPBE": 2.59}}, "segregation_energy_eV_negative_if_bound": {"r²SCAN": -5.55, "PBEsol": -5.86, "RPBE": -5.33}, "easiest_top_over_the_lowest_state_in_the_perfect_crystal_eV": {"r²SCAN": -3.24, "PBEsol": -3.44, "RPBE": -3.13}, "easiest_direction_less_the_perfect_crystal_eV": {"r²SCAN": 0.92, "PBEsol": 1.18, "RPBE": 0.94}, "agreement": "The methods agree on the sign. In r²SCAN, PBEsol and RPBE the migration barrier is higher along the boundary. They span 0.26 eV, or 22% of the largest.", "with_the_segregation_energy_counted": {"about": "That difference plus the segregation energy is the change in the activation energy of the flux that this defect carries, while it's dilute and in equilibrium with the perfect crystal. A strongly bound one soon fills its sites, and then gains less. Another defect may carry more.", "easiest_direction_less_the_perfect_crystal_eV": {"r²SCAN": -4.63, "PBEsol": -4.67, "RPBE": -4.39}, "agreement": "The methods agree on the sign. In r²SCAN, PBEsol and RPBE that flux has a lower activation energy along the boundary. They span 0.28 eV, or 6% of the largest."}, "log10_rates": {"about": "The common logarithm of (kT/h) exp(−E/kT), per second, with that migration barrier as E. The prefactor is assumed, and entropies and correlation are left out, so it may be off by a few powers of ten. It's for a defect that is already there.", "at_100_C": {"easiest direction": {"r²SCAN": -18.3, "PBEsol": -19.7, "RPBE": -16.8, "spread": 2.9}, "perfect crystal": {"r²SCAN": -5.7, "PBEsol": -3.7, "RPBE": -4.1, "spread": 2.0}}, "at_400_C": {"easiest direction": {"r²SCAN": -4.1, "PBEsol": -4.9, "RPBE": -3.3, "spread": 1.6}, "perfect crystal": {"r²SCAN": 2.8, "PBEsol": 3.9, "RPBE": 3.7, "spread": 1.1}}}}, "structures": {"of": "the Mo interstitial, at the boundary, relaxed in r²SCAN", "cell_A": [[9.056, 0.0, 0.0], [4.528, 9.0347, 0.0], [0.0, 0.0, 28.2001]], "boundary_at_z_A": 14.1, "symbols": "Si Si Si Si Si Si Si Si Si Si Si Si Si Si Si Si Mo Mo Mo Mo Si Si Si Si Si Si Si Si Si Si Si Si Si Si Si Si Si Si Si Si Si Si Si Si Si Si Si Si Si Si Si Si Si Si Si Si Si Si Si Si Si Si Si Si Si Si Si Si Si Si Si Si Si Si Si Si Si Si Si Si Si Si Si Si Si Si Si Si Si Si Si Si Si Si Si Si Si Si Si Si Si Si Si Si Si Si Si Si Si Si Si Si Si Si Si Si Mo Mo Mo Mo Mo Mo Mo Mo Mo Mo Mo Mo Mo Mo Mo Mo Mo Mo Mo Mo Mo Mo Mo Mo Mo Mo Mo Mo Mo Mo Mo Mo Mo Mo Mo Mo Mo Mo Mo Mo Mo Mo Mo Mo Mo Mo Mo Mo Mo Mo Mo Mo Mo", "lowest_form_A": [[3.4, 4.01, 1.13], [1.13, 2.73, 1.34], [1.13, 2.73, 26.86], [3.4, 4.01, 27.07], [7.92, 4.01, 1.13], [5.66, 2.73, 1.34], [5.66, 2.73, 26.86], [7.92, 4.01, 27.07], [7.92, 8.53, 1.13], [5.66, 7.25, 1.34], [5.66, 7.25, 26.86], [7.92, 8.53, 27.07], [12.45, 8.53, 1.13], [10.19, 7.25, 1.34], [10.19, 7.25, 26.86], [12.45, 8.53, 27.07], [1.13, 0.52, 0.0], [5.66, 0.52, 0.0], [5.66, 5.03, 0.0], [10.19, 5.03, 0.0], [1.13, 0.56, 2.74], [3.4, 3.96, 3.54], [3.39, 1.7, 4.72], [1.13, 0.55, 5.4], [1.13, 2.84, 6.68], [3.39, 1.68, 7.36], [3.4, 3.97, 8.65], [1.13, 2.8, 9.29], [1.13, 0.57, 10.66], [3.38, 3.96, 11.28], [5.66, 2.66, 14.1], [7.8, 10.69, 12.63], [1.13, -0.92, 14.1], [3.27, 1.66, 15.57], [3.38, 3.96, 16.92], [1.13, 0.57, 17.54], [1.13, 2.8, 18.91], [3.4, 3.97, 19.55], [3.39, 1.68, 20.84], [1.13, 2.84, 21.52], [1.13, 0.55, 22.8], [3.39, 1.7, 23.48], [3.4, 3.96, 24.66], [1.13, 0.56, 25.46], [5.66, 0.56, 2.73], [7.92, 3.96, 3.54], [7.92, 1.7, 4.72], [5.66, 0.55, 5.39], [5.66, 2.83, 6.66], [7.92, 1.68, 7.36], [7.92, 3.97, 8.65], [5.66, 2.8, 9.24], [5.66, 0.55, 10.52], [7.94, 3.96, 11.28], [8.05, 1.66, 12.63], [5.66, 0.51, 12.97], [5.66, 0.51, 15.23], [8.05, 1.66, 15.57], [7.94, 3.96, 16.92], [5.66, 0.55, 17.68], [5.66, 2.8, 18.96], [7.92, 3.97, 19.55], [7.93, 1.68, 20.84], [5.66, 2.83, 21.54], [5.66, 0.55, 22.81], [7.92, 1.7, 23.48], [7.92, 3.96, 24.66], [5.66, 0.56, 25.47], [5.66, 5.08, 2.73], [7.92, 8.47, 3.54], [7.92, 6.22, 4.72], [5.66, 5.07, 5.39], [5.66, 7.35, 6.67], [7.92, 6.21, 7.37], [7.92, 8.49, 8.67], [5.66, 7.34, 9.29], [5.66, 5.1, 10.52], [7.92, 8.46, 11.32], [7.96, 6.27, 12.73], [5.66, 5.03, 12.95], [5.66, 5.03, 15.25], [7.96, 6.27, 15.47], [7.92, 8.46, 16.88], [5.66, 5.1, 17.68], [5.66, 7.34, 18.91], [7.92, 8.49, 19.53], [7.92, 6.21, 20.83], [5.66, 7.35, 21.53], [5.66, 5.07, 22.81], [7.92, 6.22, 23.48], [7.92, 8.47, 24.66], [5.66, 5.08, 25.47], [10.19, 5.08, 2.73], [12.45, 8.47, 3.54], [12.45, 6.22, 4.72], [10.19, 5.07, 5.39], [10.19, 7.35, 6.68], [12.45, 6.21, 7.37], [12.45, 8.49, 8.67], [10.19, 7.33, 9.32], [10.19, 5.09, 10.52], [12.46, 8.46, 11.32], [12.42, 6.27, 12.73], [10.19, 5.05, 12.96], [10.19, 5.05, 15.24], [12.42, 6.27, 15.47], [12.46, 8.46, 16.88], [10.19, 5.09, 17.68], [10.19, 7.33, 18.88], [12.45, 8.49, 19.53], [12.45, 6.21, 20.83], [10.19, 7.35, 21.52], [10.19, 5.07, 22.81], [12.45, 6.22, 23.48], [12.45, 8.47, 24.66], [10.19, 5.08, 25.47], [3.4, 1.69, 2.19], [1.13, 2.82, 4.08], [3.39, 3.95, 6.07], [1.13, 0.57, 8.01], [3.4, 1.7, 9.98], [1.13, 2.88, 11.86], [3.36, 3.97, 14.1], [1.13, 2.88, 16.34], [3.4, 1.7, 18.22], [1.13, 0.57, 20.19], [3.4, 3.95, 22.13], [1.13, 2.82, 24.12], [3.4, 1.69, 26.01], [7.92, 1.69, 2.19], [5.66, 2.82, 4.07], [7.92, 3.95, 6.07], [5.66, 0.56, 7.98], [7.92, 1.7, 9.98], [5.66, 2.82, 11.8], [7.95, 3.97, 14.1], [5.66, 2.82, 16.4], [7.92, 1.7, 18.22], [5.66, 0.56, 20.22], [7.92, 3.95, 22.13], [5.66, 2.82, 24.13], [7.92, 1.69, 26.01], [7.92, 6.21, 2.19], [5.66, 7.34, 4.08], [7.92, 8.47, 6.07], [5.66, 5.08, 7.98], [7.92, 6.22, 9.98], [1.13, 1.48, 14.1], [8.01, 8.5, 14.1], [5.66, 7.27, 16.35], [7.92, 6.22, 18.22], [5.66, 5.08, 20.22], [7.92, 8.47, 22.13], [5.66, 7.34, 24.12], [7.92, 6.21, 26.01], [12.45, 6.21, 2.19], [10.19, 7.34, 4.08], [12.45, 8.47, 6.07], [10.19, 5.08, 7.99], [12.45, 6.22, 9.98], [10.19, 7.34, 11.87], [12.36, 8.5, 14.1], [10.19, 7.34, 16.33], [12.45, 6.22, 18.22], [10.19, 5.08, 20.21], [12.45, 8.47, 22.13], [10.19, 7.34, 24.12], [12.45, 6.21, 26.01], [5.66, 7.27, 11.85]], "top_of_the_easiest_route_A": [[3.4, 4.01, 1.13], [1.13, 2.73, 1.34], [1.13, 2.73, 26.86], [3.4, 4.01, 27.07], [7.92, 4.01, 1.13], [5.66, 2.73, 1.34], [5.66, 2.73, 26.86], [7.92, 4.01, 27.07], [7.92, 8.53, 1.13], [5.66, 7.25, 1.34], [5.66, 7.25, 26.86], [7.92, 8.53, 27.07], [12.45, 8.53, 1.13], [10.19, 7.25, 1.34], [10.19, 7.25, 26.86], [12.45, 8.53, 27.07], [1.13, 0.52, 0.0], [5.66, 0.52, 0.0], [5.66, 5.03, 0.0], [10.19, 5.03, 0.0], [1.13, 0.56, 2.73], [3.4, 3.96, 3.54], [3.4, 1.7, 4.72], [1.13, 0.55, 5.38], [1.13, 2.83, 6.67], [3.4, 1.68, 7.35], [3.4, 3.97, 8.66], [1.13, 2.81, 9.28], [1.12, 0.57, 10.52], [3.39, 3.93, 11.37], [3.4, 1.75, 12.65], [1.11, 0.51, 12.96], [1.11, 0.51, 15.24], [3.4, 1.75, 15.55], [3.4, 3.93, 16.83], [1.12, 0.57, 17.68], [1.13, 2.81, 18.92], [3.4, 3.97, 19.54], [3.4, 1.68, 20.85], [1.13, 2.83, 21.53], [1.13, 0.55, 22.82], [3.4, 1.7, 23.48], [3.4, 3.96, 24.66], [1.13, 0.56, 25.47], [5.66, 0.56, 2.73], [7.92, 3.96, 3.54], [7.92, 1.7, 4.72], [5.66, 0.55, 5.38], [5.66, 2.83, 6.67], [7.92, 1.68, 7.36], [7.92, 3.97, 8.64], [5.66, 2.81, 9.28], [5.67, 0.57, 10.52], [7.92, 3.96, 11.26], [7.92, 1.77, 12.73], [5.67, 0.51, 12.96], [5.67, 0.51, 15.24], [7.92, 1.77, 15.47], [7.92, 3.96, 16.94], [5.67, 0.57, 17.68], [5.66, 2.81, 18.92], [7.92, 3.97, 19.56], [7.92, 1.68, 20.84], [5.66, 2.83, 21.53], [5.66, 0.55, 22.82], [7.92, 1.7, 23.48], [7.92, 3.96, 24.66], [5.66, 0.56, 25.47], [5.66, 5.07, 2.73], [7.92, 8.47, 3.54], [7.92, 6.22, 4.72], [5.66, 5.07, 5.38], [5.66, 7.35, 6.67], [7.92, 6.2, 7.36], [7.92, 8.49, 8.65], [5.66, 7.34, 9.31], [5.66, 5.07, 10.48], [7.92, 8.5, 11.28], [7.92, 6.42, 12.72], [5.91, 5.14, 12.87], [5.91, 5.14, 15.33], [7.92, 6.42, 15.48], [7.92, 8.5, 16.92], [5.66, 5.07, 17.72], [5.66, 7.34, 18.89], [7.92, 8.49, 19.55], [7.92, 6.2, 20.84], [5.66, 7.35, 21.53], [5.66, 5.07, 22.82], [7.92, 6.22, 23.48], [7.92, 8.47, 24.66], [5.66, 5.07, 25.47], [10.19, 5.07, 2.73], [12.45, 8.47, 3.54], [12.45, 6.22, 4.72], [10.19, 5.07, 5.38], [10.19, 7.35, 6.67], [12.45, 6.2, 7.37], [12.45, 8.48, 8.66], [10.18, 7.34, 9.31], [10.18, 5.07, 10.48], [12.45, 8.47, 11.34], [12.45, 6.2, 12.76], [9.93, 5.14, 12.87], [9.93, 5.14, 15.33], [12.45, 6.2, 15.44], [12.45, 8.47, 16.86], [10.19, 5.07, 17.72], [10.18, 7.34, 18.89], [12.45, 8.48, 19.54], [12.45, 6.2, 20.83], [10.19, 7.35, 21.53], [10.19, 5.07, 22.82], [12.45, 6.22, 23.48], [12.45, 8.47, 24.66], [10.19, 5.07, 25.47], [3.4, 1.69, 2.19], [1.13, 2.82, 4.07], [3.4, 3.96, 6.06], [1.13, 0.56, 7.98], [3.4, 1.7, 9.96], [1.07, 2.8, 11.82], [4.54, 3.68, 14.1], [1.07, 2.8, 16.38], [3.4, 1.7, 18.24], [1.13, 0.56, 20.22], [3.4, 3.96, 22.14], [1.13, 2.82, 24.13], [3.4, 1.69, 26.01], [7.92, 1.69, 2.19], [5.66, 2.82, 4.07], [7.92, 3.96, 6.06], [5.66, 0.56, 7.98], [7.92, 1.69, 9.95], [5.72, 2.81, 11.82], [7.92, 4.01, 14.1], [5.72, 2.8, 16.38], [7.92, 1.69, 18.25], [5.66, 0.56, 20.22], [7.92, 3.96, 22.14], [5.66, 2.82, 24.13], [7.92, 1.69, 26.01], [7.92, 6.21, 2.19], [5.66, 7.34, 4.07], [7.92, 8.47, 6.06], [5.65, 5.08, 7.98], [7.92, 6.22, 9.96], [5.68, 7.37, 11.84], [7.92, 8.55, 14.1], [5.68, 7.37, 16.36], [7.92, 6.22, 18.24], [5.65, 5.08, 20.23], [7.92, 8.47, 22.14], [5.66, 7.34, 24.13], [7.92, 6.21, 26.01], [12.45, 6.21, 2.19], [10.19, 7.34, 4.07], [12.45, 8.47, 6.07], [10.19, 5.08, 7.98], [12.45, 6.2, 10.02], [10.17, 7.37, 11.84], [12.45, 8.48, 14.1], [10.17, 7.37, 16.36], [12.45, 6.2, 18.18], [10.19, 5.08, 20.23], [12.45, 8.47, 22.13], [10.19, 7.34, 24.13], [12.45, 6.21, 26.01], [2.25, 3.68, 14.1]]}, "notes_on_the_results": {"doubts": ["For the Mo interstitial, at the boundary: its route along [11-1] passes a form with an atom on another element's site, and such routes weren't sought systematically."]}, "run_times": ["search for forms and paths on the learned potential PET-MAD, 2 runs (169 atoms): 139 to 6,475 s each on 16 vCPUs (Intel Xeon).", "r²SCAN relaxations of forms, paths and saddles in the DFT code, 66 runs (82 to 169 atoms): 63 to 6,420 s each on 8 vCPUs (AMD EPYC, Intel Xeon).", "search for forms and paths on the learned potential PET-MAD, 33 runs (82 to 169 atoms): 3 to 3,487 s each on 8 vCPUs (AMD EPYC, Intel Xeon).", "r²SCAN relaxations of forms, paths and saddles in the DFT code, 59 runs (169 atoms): 9 to 81 s each on one H100.", "force constants on the learned potential PET-MAD, from which DFT's optimiser starts, 30 runs (169 atoms): 44 to 126 s each on 8 vCPUs (AMD EPYC 9755).", "r²SCAN single point, with a search for lower electronic states, in the DFT code, 9 runs (169 to 433 atoms): 40 to 97 s each on one H100.", "r²SCAN single point, with a search for lower electronic states, in the DFT code, 10 runs (169 atoms): 488 to 1,970 s each on 16 vCPUs (AMD EPYC, Intel Xeon).", "PBEsol stresses of the perfect crystal, for its lattice, in the DFT code (3 atoms): 20 s on 16 vCPUs (AMD EPYC).", "PBEsol single point, with a search for lower electronic states, in the DFT code, 5 runs (169 to 433 atoms): 19 to 35 s each on one H100.", "RPBE stresses of the perfect crystal, for its lattice, in the DFT code (3 atoms): 19 s on 16 vCPUs (AMD EPYC).", "RPBE single point, with a search for lower electronic states, in the DFT code, 5 runs (169 to 433 atoms): 21 to 32 s each on one H100.", "r²SCAN single point, with a search for lower electronic states, in the DFT code (168 atoms): 41 s on one H200.", "PBEsol single point, with a search for lower electronic states, in the DFT code (168 atoms): 19 s on one H200.", "RPBE single point, with a search for lower electronic states, in the DFT code (168 atoms): 21 s on one H200.", "r²SCAN single point, with a search for lower electronic states, in the DFT code, 8 runs (81 to 82 atoms): 231 to 1,290 s each on 8 vCPUs (AMD EPYC, Intel Xeon).", "PBEsol single point, with a search for lower electronic states, in the DFT code, 4 runs (81 to 82 atoms): 78 to 129 s each on 8 vCPUs (AMD EPYC, Intel Xeon).", "RPBE single point, with a search for lower electronic states, in the DFT code, 4 runs (81 to 82 atoms): 89 to 140 s each on 8 vCPUs (AMD EPYC, Intel Xeon).", "r²SCAN relaxation (82 atoms): 52 s on 8 vCPUs (AMD EPYC).", "rev-vdW-DF2 stresses of the perfect crystal, for its lattice, in the DFT code (3 atoms): 36 s on 16 vCPUs (Intel Xeon).", "rev-vdW-DF2 single point, with a search for lower electronic states, in the DFT code, 2 runs (81 to 82 atoms): 104 to 112 s each on 8 vCPUs (AMD EPYC).", "r²SCAN relaxation (433 atoms): 21 s on one H100.", "rev-vdW-DF2 single point, with a search for lower electronic states, in the DFT code, 2 runs (432 to 433 atoms): 34 to 39 s each on one H100."]}